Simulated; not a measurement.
{"formula": "YHf3F15", "space_group": "P-1", "property": "orbital make-up of the electronic states", "method": {"name": "r²SCAN, with Löwdin's projections of the states", "program": "our DFT code", "known_error": "In our tests on 61 crystals, our DFT code and VASP agreed within 0.05 eV on a centre and 1 point on a share nine times in ten, but another choice of orbitals often changes a share by 10 to 60% of itself, and typically moves a centre by 0.1 eV, or by 0.3 for an early metal's d and 0.7 for a metal's p."}, "notes": ["Our DFT code projects the states on free atoms' orbitals, made orthogonal by Löwdin's method, and our own script averages over energy, so counts and shares are approximate.", "A shell's centre is the mean energy of the middle 80% of its filled states, over all its element's atoms, and its marks are the means around their 10% and 90% points. Its count includes its share of the bonds, so a formally empty shell has one too.", "What a shell has below the lowest energy that is counted, as in the 2s bands of N, O and F, is left out, so its count can be short.", "Energies are from the valence-band top, and states are counted down to −12 eV. A shell may have gaps between its marks, so its centre is a mean and needn't be a level. Weight in a distant band can pull a mark far out, and the centre too.", "The shares of the highest filled and the lowest empty state are means over any states that are degenerate with them. Those within 0.3 eV can differ, since a flatter band nearby can outweigh that state.", "The rest of the states lies in shells that aren't named, such as most elements' outer s, or in no orbital, as between the atoms. Most metals' empty p shells aren't projected on, so their neighbours' counts and shares take in part of that weight.", "The d shell of Y is wide enough to take in part of the neighbours' states, so its weight in the filled states can be too high.", "These states are calculated without spin–orbit coupling, which would split Hf 5d.", "The remaining notes are on the crystal's structure and ground state.", "The gap of a halide in r²SCAN is typically 25 to 35% too narrow, by our tests."], "values": {"filled_shells": {"Y 4d": {"electrons_per_atom": 0.9, "centre_eV": -2.62, "lower_mark_eV": -3.6, "upper_mark_eV": -1.2}, "Hf 5d": {"electrons_per_atom": 1.4, "centre_eV": -3.09, "lower_mark_eV": -4.0, "upper_mark_eV": -1.7}, "F 2p": {"electrons_per_atom": 5.6, "centre_eV": -1.81, "lower_mark_eV": -3.6, "upper_mark_eV": -0.4}}, "shares_within_0.3_eV_of_the_valence_band_top_percent": {"F 2p": 99, "Hf 5d": 1}, "shares_within_0.3_eV_of_the_conduction_band_bottom_percent": {"Hf 5d": 85, "F 2p": 11, "Y 4d": 2, "the rest": 3}, "shares_of_the_highest_filled_state_percent": {"F 2p": 99}, "shares_of_the_lowest_empty_state_percent": {"Hf 5d": 87, "F 2p": 9, "Y 4d": 1, "the rest": 3}}, "structure": {"cell": {"a": 8.049, "b": 8.051, "c": 16.115, "alpha": 100.04, "beta": 100.15, "gamma": 100.01}, "sites": [["Y", "2i", 0.1761, 0.3233, 0.3743], ["Y", "2i", 0.3187, 0.7515, 0.088], ["Hf", "2i", 0.1802, 0.3246, 0.8737], ["Hf", "2i", 0.2453, 0.2508, 0.1229], ["Hf", "2i", 0.2462, 0.8241, 0.3392], ["Hf", "2i", 0.2536, 0.2519, 0.6254], ["Hf", "2i", 0.2552, 0.8234, 0.8373], ["Hf", "2i", 0.325, 0.7528, 0.5875], ["F", "2i", 0.0038, 0.7772, 0.3895], ["F", "2i", 0.0122, 0.773, 0.889], ["F", "2i", 0.0287, 0.7478, 0.2327], ["F", "2i", 0.0352, 0.6804, 0.0773], ["F", "2i", 0.0497, 0.7571, 0.7368], ["F", "2i", 0.0657, 0.6897, 0.5743], ["F", "2i", 0.1475, 0.0372, 0.3388], ["F", "2i", 0.1562, 0.0537, 0.8433], ["F", "2i", 0.18, 0.5651, 0.3232], ["F", "2i", 0.1905, 0.5525, 0.8235], ["F", "2i", 0.2089, 0.9962, 0.1075], ["F", "2i", 0.2281, 0.2246, 0.995], ["F", "2i", 0.2263, 0.2158, 0.4988], ["F", "2i", 0.23, 0.9952, 0.615], ["F", "2i", 0.2481, 0.5316, 0.9754], ["F", "2i", 0.2543, 0.5468, 0.4855], ["F", "2i", 0.2713, 0.5051, 0.1409], ["F", "2i", 0.2738, 0.5062, 0.6391], ["F", "2i", 0.2785, 0.2724, 0.2496], ["F", "2i", 0.2805, 0.2755, 0.7538], ["F", "2i", 0.312, 0.8512, 0.474], ["F", "2i", 0.3199, 0.8564, 0.9669], ["F", "2i", 0.3426, 0.8259, 0.2328], ["F", "2i", 0.3524, 0.8108, 0.7211], ["F", "2i", 0.439, 0.3504, 0.9064], ["F", "2i", 0.4586, 0.0257, 0.865], ["F", "2i", 0.4611, 0.3481, 0.4077], ["F", "2i", 0.4626, 0.0358, 0.3808], ["F", "2i", 0.4901, 0.7225, 0.3638], ["F", "2i", 0.4952, 0.7219, 0.8606]], "relaxed_in": "r²SCAN", "starting_structure": "a guess, made by putting other elements into another crystal's structure, and relaxing or resizing it with learned potentials"}, "ground_state": {"method": "r²SCAN", "program": "our DFT code", "energy_above_hull_meV_per_atom": 0, "magnetic_order": "none"}, "run_times": {"this_property": ["Our DFT code, r²SCAN single point with density of states (76 atoms, 48 k-points, 196-point k-mesh for the density of states): 14 min on 16 vCPUs (Intel Xeon)."]}}